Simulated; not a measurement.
{"material": "P6₃mc BeO(11-20) on R-3m CaCN₂(11-20)", "family": "junctions of semiconductors and insulators", "design": {"substrate": "CaCN2", "film": "BeO", "fit": 1}, "method": "One abrupt interface between two stoichiometric slabs in vacuum, at 0 K, with the film strained to the substrate. Indices are on the axes of each space group's standard setting. Each crystal was relaxed beforehand in r²SCAN+rVV10 in VASP. The learned potential PET-MAD ranked its faces and endings, and with D3 chose the arrangement, and but for magnetic metals and some other magnets set the film's thinning and inner displacements and each slab's far face, which DFT holds as they are. r²SCAN+rVV10 in our DFT code (PAW, 480 eV, dipole correction) relaxed up to 6 Å on each side of the interface, and the same atoms of each slab alone, for up to three pairs of endings. The values are those of the pair with the highest work of separation less the cost of its two cuts, which is the potential's less what the bare slabs gain in DFT. Band edges are those of the unstrained bulk crystals in HSE06, plus any spin–orbit shift from r²SCAN in VASP, lined up by the atoms' potentials in each slab's middle, and followed to the interface along any field there.", "check_against_measurements": {"summary": "The valence offsets were compared with published measurements on 103 pairs, whatever face was measured, and the conduction offsets on 40, many of them derived from measured gaps. They were 0.91 and 0.93 eV off (root mean square). Half of the valence offsets were within 0.38 eV, but 19 missed by over 1 eV, and the worst by 3.9 eV. Sorted afterwards, those with a face that is said to be made neutral by a partly filled plane, or with a warning of a field, did no better than predicting no change, and those with a gap of over 6 eV were about 1.2 eV off. The work and the dipole are unchecked. About a fifth of the library was added after this comparison: most of its magnets, ordered alloys and semimetals, every crystal of over 24 atoms, and those with Pr, Nd or a noble gas.", "properties": {"valence offset": {"bar": "missed, with a mean error in a change of 0.92 eV, against a bar of 0.35 and 1.76 for predicting no change", "least_change_taken_as_resolved": "0.95 eV"}, "conduction offset": {"bar": "missed, with a mean error in a change of 0.70 eV, against a bar of 0.35 and 1.42 for predicting no change", "least_change_taken_as_resolved": "0.95 eV"}}}, "known_limit": "Our DFT code often warns that a k-mesh, which is shifted off Γ, lacks the crystal's symmetry. For 107 bulk crystals with that warning, the HSE06 gaps were within 0.1 eV of VASP's. Its effect on the slabs is untested.", "warnings": ["Nothing tests how far the two crystals would react in time, or whether this interface could be grown. Other faces, endings or oxygen contents can give very different values."], "substrate": {"formula": "CaCN2", "space_group": "R-3m", "lattice_lengths_A": [3.667, 3.667, 14.834], "face": "(11-20)", "cells_in_the_ending": 1, "outer_planes_before_relaxing": "CaCN₂, CaCN₂ at 1.8 Å", "on_the_relaxed_bare_face": "each element's outermost atom lies at a depth of 0.0 Å for C, 0.0 Å for N and 0.1 Å for Ca", "hse06_gap_eV": 4.85, "r2scan_rvv10_gap_without_spin_orbit_coupling_eV": 3.92, "spin_orbit_coupling_included": false, "bare_ionisation_energy_eV": 5.18, "bare_electron_affinity_eV": 0.32}, "film": {"formula": "BeO", "space_group": "P6_3mc", "lattice_lengths_A": [2.689, 2.689, 4.366], "face": "(11-20)", "cells_in_the_ending": 1, "outer_planes_before_relaxing": "Be₂O₂, Be₂O₂ at 1.3 Å, Be₂O₂ at 2.7 Å", "on_the_relaxed_bare_face": "each element's outermost atom lies at a depth of 0.0 Å for O and 0.2 Å for Be", "note": "The lattice lengths are the unstrained crystal's, and the bare levels the strained film's.", "hse06_gap_eV": 9.59, "r2scan_rvv10_gap_without_spin_orbit_coupling_eV": 8.51, "spin_orbit_coupling_included": false, "bare_ionisation_energy_eV": 8.61, "bare_electron_affinity_eV": -0.99}, "fit": "3 cells of BeO(11-20) on 2 of CaCN₂(11-20), with [1-10-1] along [1-100], in 62.8 Å² and 224 atoms; the film is strained by +4.6% and −1.6% in the plane and −0.6% along its normal", "values": {"valence_offset_eV": -2.65, "conduction_offset_eV": 2.09, "work_of_separation_J_per_m2": 0.77, "shortest_distance_across_A": 1.81, "interface_dipole_eV": 0.78, "alignment": "straddling (type I), with the lower conduction edge in CaCN₂ and the higher valence edge in CaCN₂"}, "standard_errors": {}, "definitions": {"valence_offset_eV": "The film's valence edge less the substrate's.", "conduction_offset_eV": "The film's conduction edge less the substrate's.", "work_of_separation_J_per_m2": "The energy to part the interface into two relaxed slabs, with the film still strained.", "shortest_distance_across_A": "The shortest distance between an atom of the substrate and one of the film.", "interface_dipole_eV": "How far joining raises the film's levels against the substrate's, from where a common vacuum level puts them."}, "search": ["the learned potential PET-MAD, with D3's dispersion, relaxed 32 placings, and has a work of separation of 0.83 J/m² for this one", "CaCN₂ ends, before relaxing and in one cell of its face, in CaCN₂, CaCN₂ at 1.8 Å", "BeO ends, before relaxing and in one cell of its face, in Be₂O₂, Be₂O₂ at 1.3 Å, Be₂O₂ at 2.7 Å"], "other_endings": [], "bonding": "shortest distance across 1.81 Å (Be–N, the film's atom first); contacts within 1.17 times their covalent radii and 0.7 Å of both atoms' shortest: Be–N 3.2 per nm² at 1.81–1.86 Å, O–Ca 3.2 per nm² at 2.38–2.46 Å, Be–Ca 1.6 per nm² at 3.10 Å", "structure": {"cell_A": [[-2.5, 5.839, 0.0], [-8.258, -5.839, 0.0], [0.0, 0.0, 46.08]], "symbols": "Ca C N N Ca C N N Ca C N N Ca C N N Ca C N N Ca C N N Ca C N N Ca C N N Ca C N N Ca C N N Ca C N N Ca C N N Ca C N N Ca C N N Ca C N N Ca C N N Ca C N N Ca C N N Ca C N N Ca C N N Be Be O O Be Be O O Be Be O O Be Be O O Be Be O O Be Be O O Be Be O O Be Be O O Be Be O O Be Be O O Be Be O O Be Be O O Be Be O O Be Be O O Be Be O O Be Be O O Be Be O O Be Be O O Be Be O O Be Be O O Be Be O O Be Be O O Be Be O O Be Be O O Be Be O O Be Be O O Be Be O O Be Be O O Be Be O O Be Be O O Be Be O O Be Be O O Be Be O O Be Be O O Be Be O O Be Be O O", "substrate_atoms": 80, "positions_from_the_learned_potential_A": [[-9.5, -2.91, 6.7], [-2.67, 0.01, 6.56], [-1.63, 0.66, 6.56], [-3.71, -0.65, 6.58], [-10.75, 0.0, 8.27], [-3.93, 2.92, 8.4], [-2.82, 3.42, 8.39], [-5.05, 2.42, 8.4], [-9.5, -2.92, 10.24], [-2.69, 0.0, 10.19], [-1.56, 0.48, 10.18], [-3.82, -0.48, 10.19], [-0.0, 0.0, 12.05], [-3.94, 2.92, 12.05], [-2.81, 3.4, 12.05], [-5.07, 2.44, 12.05], [-1.25, 2.92, 13.88], [-2.69, 0.0, 13.88], [-1.56, 0.48, 13.88], [-3.82, -0.48, 13.88], [-0.0, 0.0, 15.72], [-3.94, 2.92, 15.72], [-2.81, 3.4, 15.72], [-5.07, 2.44, 15.72], [-1.25, 2.92, 17.55], [-2.69, 0.0, 17.55], [-1.56, 0.48, 17.55], [-3.82, -0.48, 17.55], [-10.73, -0.05, 19.41], [-3.93, 2.91, 19.44], [-2.78, 3.33, 19.45], [-5.09, 2.5, 19.43], [-9.43, -3.07, 21.29], [-2.72, 0.02, 21.29], [-1.53, 0.35, 21.29], [-3.9, -0.31, 21.29], [-5.62, 0.14, 22.98], [-4.01, 2.87, 23.21], [-2.87, 3.29, 23.26], [-5.17, 2.46, 23.2], [-6.62, 2.93, 6.7], [-8.05, 0.01, 6.56], [-7.01, 0.66, 6.56], [-9.09, -0.65, 6.58], [-5.37, 0.0, 8.27], [-6.81, -2.92, 8.4], [-5.7, -2.42, 8.39], [-7.93, -3.42, 8.4], [-6.62, 2.92, 10.24], [-8.07, 0.0, 10.19], [-6.94, 0.48, 10.18], [-9.2, -0.48, 10.19], [-5.38, 0.0, 12.05], [-6.82, -2.92, 12.05], [-5.69, -2.44, 12.05], [-7.95, -3.4, 12.05], [-4.13, -2.92, 13.88], [-8.07, 0.0, 13.88], [-6.94, 0.48, 13.88], [-9.2, -0.48, 13.88], [-5.38, 0.0, 15.72], [-6.82, -2.92, 15.72], [-5.69, -2.44, 15.72], [-7.95, -3.4, 15.72], [-4.13, -2.92, 17.55], [-8.07, 0.0, 17.55], [-6.94, 0.48, 17.55], [-9.2, -0.48, 17.55], [-5.43, 0.04, 19.4], [-6.82, -2.92, 19.34], [-5.72, -2.39, 19.3], [-7.93, -3.45, 19.36], [-4.19, -2.77, 21.22], [-8.11, 0.01, 21.22], [-7.09, 0.68, 21.18], [-9.13, -0.67, 21.24], [-10.66, -0.15, 22.99], [-6.8, -2.92, 22.58], [-6.03, -1.99, 22.48], [-7.58, -3.86, 22.65], [-7.84, -3.4, 39.34], [-10.18, -0.02, 39.34], [-7.29, -1.99, 39.52], [-6.88, -4.57, 39.52], [-2.0, 3.37, 38.29], [-7.85, -1.14, 38.29], [-9.53, -0.99, 38.25], [-7.11, 0.33, 38.26], [-8.06, -3.42, 36.88], [-10.05, -0.17, 36.88], [-7.32, -1.95, 36.9], [-6.82, -4.54, 36.9], [-2.01, 3.39, 35.57], [-7.83, -1.15, 35.57], [-9.53, -0.98, 35.57], [-7.12, 0.33, 35.57], [-8.06, -3.42, 34.24], [-10.04, -0.18, 34.24], [-7.32, -1.95, 34.24], [-6.83, -4.54, 34.24], [-2.01, 3.39, 32.9], [-7.83, -1.15, 32.9], [-9.53, -0.98, 32.9], [-7.12, 0.33, 32.9], [-8.06, -3.42, 31.56], [-10.04, -0.18, 31.56], [-7.32, -1.95, 31.56], [-6.83, -4.54, 31.56], [-2.01, 3.39, 30.23], [-7.83, -1.15, 30.23], [-9.53, -0.98, 30.23], [-7.12, 0.33, 30.23], [-8.06, -3.42, 28.9], [-10.04, -0.18, 28.9], [-7.32, -1.95, 28.89], [-6.83, -4.54, 28.89], [-2.01, 3.39, 27.55], [-7.84, -1.16, 27.58], [-9.52, -0.98, 27.55], [-7.12, 0.33, 27.55], [-8.08, -3.44, 26.16], [-10.05, -0.18, 26.2], [-7.33, -1.97, 26.18], [-6.81, -4.54, 26.18], [-1.97, 3.37, 24.83], [-7.98, -1.01, 25.12], [-9.52, -1.0, 24.89], [-7.15, 0.27, 24.87], [-4.01, 4.39, 39.34], [-3.84, 1.93, 39.34], [-0.95, -0.05, 39.52], [-3.04, 3.21, 39.52], [-3.92, -0.52, 38.29], [-1.51, 0.81, 38.29], [-3.19, 0.96, 38.25], [-9.03, -3.56, 38.26], [-4.22, 4.37, 36.88], [-3.71, 1.77, 36.88], [-0.98, -0.0, 36.9], [-2.98, 3.25, 36.9], [-3.93, -0.5, 35.57], [-1.5, 0.8, 35.57], [-3.19, 0.97, 35.57], [-9.04, -3.56, 35.57], [-4.22, 4.36, 34.24], [-3.7, 1.77, 34.24], [-0.98, -0.01, 34.24], [-2.99, 3.25, 34.24], [-3.93, -0.5, 32.9], [-1.5, 0.8, 32.9], [-3.19, 0.97, 32.9], [-9.04, -3.56, 32.9], [-4.22, 4.36, 31.56], [-3.7, 1.77, 31.56], [-0.98, -0.01, 31.56], [-2.99, 3.25, 31.56], [-3.93, -0.5, 30.23], [-1.5, 0.8, 30.23], [-3.19, 0.97, 30.23], [-9.04, -3.56, 30.23], [-4.22, 4.36, 28.91], [-3.71, 1.78, 28.9], [-0.97, -0.02, 28.9], [-2.98, 3.25, 28.89], [-3.93, -0.5, 27.63], [-1.49, 0.8, 27.62], [-3.19, 0.97, 27.58], [-9.03, -3.57, 27.57], [-4.2, 4.35, 26.23], [-3.76, 1.81, 26.22], [-0.97, -0.01, 26.24], [-2.99, 3.25, 26.21], [-3.68, -0.47, 25.3], [-1.7, 1.0, 25.26], [-3.22, 0.93, 24.98], [-9.14, -3.62, 24.98], [-5.93, 0.5, 39.34], [-5.76, -1.96, 39.34], [-5.37, 1.9, 39.52], [-4.96, -0.68, 39.52], [-8.34, 1.43, 38.29], [-5.93, 2.75, 38.29], [-5.11, -2.94, 38.25], [-2.69, -1.62, 38.26], [-6.14, 0.47, 36.88], [-5.63, -2.12, 36.88], [-5.4, 1.94, 36.9], [-4.9, -0.65, 36.9], [-8.35, 1.45, 35.57], [-5.91, 2.74, 35.57], [-5.11, -2.93, 35.57], [-2.7, -1.62, 35.57], [-6.14, 0.47, 34.24], [-5.62, -2.12, 34.24], [-5.4, 1.94, 34.24], [-4.91, -0.64, 34.24], [-8.35, 1.45, 32.9], [-5.91, 2.74, 32.9], [-5.11, -2.93, 32.9], [-2.7, -1.62, 32.9], [-6.14, 0.47, 31.56], [-5.62, -2.12, 31.56], [-5.4, 1.94, 31.56], [-4.91, -0.64, 31.56], [-8.35, 1.45, 30.23], [-5.91, 2.74, 30.23], [-5.11, -2.93, 30.23], [-2.7, -1.62, 30.23], [-6.15, 0.48, 28.9], [-5.63, -2.13, 28.9], [-5.4, 1.94, 28.88], [-4.92, -0.64, 28.9], [-8.35, 1.45, 27.58], [-5.92, 2.75, 27.55], [-5.12, -2.92, 27.57], [-2.7, -1.62, 27.6], [-6.13, 0.48, 26.21], [-5.61, -2.14, 26.18], [-5.4, 1.94, 26.19], [-4.93, -0.64, 26.23], [-8.12, 1.5, 25.11], [-5.92, 2.88, 24.85], [-5.02, -2.97, 24.96], [-2.72, -1.57, 25.03]], "relaxed_positions_A": [[-9.5, -2.91, 6.7], [-2.67, 0.01, 6.56], [-1.63, 0.66, 6.56], [-3.71, -0.65, 6.58], [-10.75, 0.0, 8.27], [-3.93, 2.92, 8.4], [-2.82, 3.42, 8.39], [-5.05, 2.42, 8.4], [-9.5, -2.92, 10.24], [-2.69, 0.0, 10.19], [-1.56, 0.48, 10.18], [-3.82, -0.48, 10.19], [0.0, 0.0, 12.05], [-3.94, 2.92, 12.05], [-2.81, 3.4, 12.05], [-5.07, 2.44, 12.05], [-1.25, 2.92, 13.88], [-2.69, 0.0, 13.88], [-1.56, 0.48, 13.88], [-3.82, -0.48, 13.88], [0.0, 0.0, 15.72], [-3.94, 2.92, 15.72], [-2.81, 3.4, 15.72], [-5.07, 2.44, 15.72], [-1.25, 2.92, 17.55], [-2.69, 0.0, 17.55], [-1.56, 0.48, 17.55], [-3.82, -0.48, 17.55], [-10.73, -0.05, 19.38], [-3.93, 2.92, 19.43], [-2.77, 3.33, 19.45], [-5.08, 2.5, 19.42], [-9.41, -3.07, 21.26], [-2.71, 0.02, 21.25], [-1.53, 0.35, 21.25], [-3.89, -0.31, 21.25], [-5.62, 0.16, 22.93], [-4.01, 2.87, 23.18], [-2.86, 3.3, 23.23], [-5.17, 2.47, 23.17], [-6.62, 2.93, 6.7], [-8.05, 0.01, 6.56], [-7.01, 0.66, 6.56], [-9.09, -0.65, 6.58], [-5.37, 0.0, 8.27], [-6.81, -2.92, 8.4], [-5.7, -2.42, 8.39], [-7.93, -3.42, 8.4], [-6.62, 2.92, 10.24], [-8.07, 0.0, 10.19], [-6.94, 0.48, 10.18], [-9.2, -0.48, 10.19], [-5.38, 0.0, 12.05], [-6.82, -2.92, 12.05], [-5.69, -2.44, 12.05], [-7.95, -3.4, 12.05], [-4.13, -2.92, 13.88], [-8.07, 0.0, 13.88], [-6.94, 0.48, 13.88], [-9.2, -0.48, 13.88], [-5.38, 0.0, 15.72], [-6.82, -2.92, 15.72], [-5.69, -2.44, 15.72], [-7.95, -3.4, 15.72], [-4.13, -2.92, 17.55], [-8.07, 0.0, 17.55], [-6.94, 0.48, 17.55], [-9.2, -0.48, 17.55], [-5.42, 0.05, 19.37], [-6.82, -2.92, 19.32], [-5.72, -2.38, 19.29], [-7.93, -3.46, 19.34], [-4.21, -2.75, 21.2], [-8.1, 0.01, 21.16], [-7.09, 0.69, 21.13], [-9.12, -0.68, 21.19], [-10.65, -0.16, 22.94], [-6.8, -2.92, 22.56], [-6.04, -1.96, 22.46], [-7.55, -3.87, 22.65], [-7.85, -3.4, 39.34], [-10.18, -0.02, 39.34], [-7.3, -1.99, 39.52], [-6.88, -4.58, 39.52], [-2.01, 3.37, 38.29], [-7.86, -1.14, 38.28], [-9.54, -0.99, 38.25], [-7.12, 0.33, 38.26], [-8.06, -3.42, 36.88], [-10.06, -0.18, 36.88], [-7.33, -1.95, 36.9], [-6.83, -4.54, 36.9], [-2.02, 3.39, 35.57], [-7.84, -1.15, 35.57], [-9.53, -0.98, 35.57], [-7.12, 0.33, 35.57], [-8.06, -3.42, 34.23], [-10.05, -0.18, 34.23], [-7.32, -1.95, 34.23], [-6.83, -4.54, 34.23], [-2.02, 3.39, 32.9], [-7.84, -1.15, 32.9], [-9.53, -0.98, 32.9], [-7.12, 0.33, 32.9], [-8.06, -3.42, 31.56], [-10.05, -0.18, 31.56], [-7.32, -1.95, 31.56], [-6.83, -4.54, 31.56], [-2.02, 3.39, 30.22], [-7.84, -1.15, 30.23], [-9.53, -0.98, 30.23], [-7.12, 0.33, 30.22], [-8.07, -3.42, 28.88], [-10.05, -0.18, 28.88], [-7.32, -1.95, 28.88], [-6.83, -4.54, 28.88], [-2.02, 3.39, 27.53], [-7.84, -1.16, 27.56], [-9.53, -0.98, 27.54], [-7.12, 0.33, 27.54], [-8.08, -3.43, 26.14], [-10.05, -0.18, 26.18], [-7.33, -1.96, 26.17], [-6.81, -4.54, 26.16], [-1.97, 3.37, 24.8], [-7.97, -1.02, 25.08], [-9.52, -1.0, 24.86], [-7.15, 0.28, 24.85], [-4.01, 4.39, 39.34], [-3.84, 1.93, 39.34], [-0.96, -0.05, 39.52], [-3.04, 3.21, 39.52], [-3.93, -0.52, 38.29], [-1.52, 0.81, 38.28], [-3.2, 0.96, 38.25], [-9.04, -3.56, 38.26], [-4.22, 4.36, 36.88], [-3.72, 1.77, 36.88], [-0.99, -0.0, 36.9], [-2.99, 3.24, 36.9], [-3.94, -0.5, 35.57], [-1.5, 0.8, 35.57], [-3.2, 0.96, 35.57], [-9.04, -3.56, 35.57], [-4.23, 4.36, 34.23], [-3.71, 1.77, 34.23], [-0.99, -0.01, 34.23], [-2.99, 3.25, 34.23], [-3.94, -0.5, 32.9], [-1.5, 0.8, 32.9], [-3.2, 0.96, 32.9], [-9.04, -3.56, 32.9], [-4.23, 4.36, 31.56], [-3.71, 1.77, 31.56], [-0.99, -0.01, 31.56], [-2.99, 3.25, 31.56], [-3.94, -0.5, 30.22], [-1.5, 0.8, 30.23], [-3.19, 0.96, 30.23], [-9.04, -3.56, 30.22], [-4.23, 4.35, 28.9], [-3.72, 1.78, 28.89], [-0.98, -0.01, 28.9], [-2.99, 3.25, 28.88], [-3.93, -0.5, 27.62], [-1.5, 0.8, 27.6], [-3.19, 0.97, 27.57], [-9.03, -3.57, 27.56], [-4.21, 4.35, 26.21], [-3.76, 1.81, 26.19], [-0.98, -0.01, 26.22], [-3.0, 3.26, 26.19], [-3.69, -0.47, 25.27], [-1.7, 0.99, 25.23], [-3.22, 0.93, 24.97], [-9.15, -3.61, 24.96], [-5.93, 0.5, 39.34], [-5.76, -1.96, 39.34], [-5.38, 1.9, 39.52], [-4.96, -0.68, 39.52], [-8.35, 1.43, 38.29], [-5.94, 2.75, 38.28], [-5.12, -2.94, 38.25], [-2.7, -1.62, 38.26], [-6.14, 0.47, 36.88], [-5.64, -2.12, 36.88], [-5.41, 1.94, 36.9], [-4.91, -0.65, 36.9], [-8.35, 1.44, 35.57], [-5.92, 2.74, 35.57], [-5.11, -2.93, 35.57], [-2.7, -1.62, 35.57], [-6.14, 0.47, 34.23], [-5.63, -2.12, 34.23], [-5.4, 1.94, 34.23], [-4.91, -0.65, 34.23], [-8.35, 1.44, 32.9], [-5.92, 2.74, 32.9], [-5.11, -2.93, 32.9], [-2.7, -1.62, 32.9], [-6.14, 0.47, 31.56], [-5.63, -2.12, 31.56], [-5.4, 1.94, 31.56], [-4.91, -0.65, 31.56], [-8.35, 1.44, 30.22], [-5.92, 2.74, 30.23], [-5.11, -2.93, 30.23], [-2.7, -1.62, 30.22], [-6.15, 0.48, 28.88], [-5.63, -2.13, 28.89], [-5.41, 1.94, 28.88], [-4.92, -0.64, 28.9], [-8.36, 1.45, 27.56], [-5.93, 2.74, 27.53], [-5.12, -2.92, 27.56], [-2.71, -1.61, 27.59], [-6.13, 0.48, 26.18], [-5.61, -2.14, 26.16], [-5.4, 1.94, 26.18], [-4.93, -0.64, 26.22], [-8.14, 1.5, 25.06], [-5.93, 2.89, 24.83], [-5.02, -2.97, 24.95], [-2.73, -1.57, 25.02]], "largest_force_eV_per_A": 0.044}, "run_times": ["structure search with the learned potential PET-MAD and D3 (224 atoms): 696 s on 16 vCPUs (Intel Xeon).", "r²SCAN+rVV10 potentials and edges of a bulk crystal in our DFT code, 2 runs (4 atoms): 3 to 5 s each on 16 vCPUs (AMD EPYC).", "HSE06 band edges of a bulk crystal in our DFT code, 2 runs (4 atoms): 4 to 8 s each on 16 vCPUs (AMD EPYC, Intel Xeon).", "r²SCAN+rVV10 relaxation of a slab in our DFT code, 3 runs (80 to 224 atoms): 74 to 634 s each on 16 vCPUs (AMD EPYC).", "r²SCAN+rVV10 single point of a slab in our DFT code, 3 runs (80 to 224 atoms): 26 to 108 s each on 16 vCPUs (AMD EPYC)."]}